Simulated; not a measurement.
{"title": "Diffusion of Rh through MoP, as an interstitial", "series": ["Guests in MoP, between the sites", "Rh in conducting borides, oxides and phosphides, between the sites"], "method": "Plane-wave PAW DFT in our DFT code, in a neutral periodic cell of the ideal crystal, of fixed size, at 0 K, with no zero-point energy or spin–orbit coupling. The learned potential PET-OMat-S 1.0 proposed starting structures, and gives none of the values. r²SCAN relaxed them with quicker settings: a 2×2×2 k-mesh, a smearing of 0.2 eV, coarser grids, larger cores for a host's late metals, and plane waves that fade out around 390 eV. r²SCAN's energies are single points at those structures, on a 5×5×5 mesh (interpolated from a coarser one) with that cutoff at 450 eV and a search for lower electronic and magnetic states, and are extrapolated from a smearing of 0.1 eV to none. PBEsol, RPBE and optB86b-vdW gave single points on the coarse mesh, with spin only where r²SCAN has moments and with those structures stretched to each one's own lattice, and take r²SCAN's correction for the mesh.", "search": "The potential found 7 forms and tried 45 paths between them. r²SCAN then made 17 relaxations, screened the saddles that could matter by single points, and made 11 climbing-image elastic bands, from bent starts. No saddle's vibrations were calculated. The search lets the guest push out a host atom that stays near, but adds no other defect to the ideal crystal. This is diffusion through the perfect lattice, while in a real film grain boundaries are often much faster.", "definitions": "The migration barrier is the highest saddle of the lowest path found on which the guest can travel without end, over the defect's lowest form. The highest saddle over the guest's own element is the solution energy plus the barrier. The guest comes from face-centred cubic Rh. A relaxation volume is by how much the defect would swell the crystal at a fixed shape (which the bulk modulus also assumes), and directions are on the conventional cell's three axes.", "known_errors": "Interstitials' barriers in compounds haven't been checked against measurements. In tests, a final mesh 1.6 times as dense moved 9 barriers by 0.01 eV on average (0.4% of their size, and 0.03 eV at most), and 21 vacancies' formation energies by 0.03 eV on average (1.4% of their size, and 0.13 eV at most). Cells of twice the size moved 14 barriers by 0.09 eV on average (3.0% of their size, and 0.39 eV at most), and 12 vacancies' formation energies by 0.07 eV on average (2.3% of their size, and 0.29 eV at most). VASP in our DFT code's place moved 7 barriers by 0.01 eV on average (0.3% of their size, and 0.02 eV at most), and 4 vacancies' formation energies by 0.01 eV on average (0.3% of their size, and 0.02 eV at most). The search can miss a lower path or form. Of 53 routes that a test searched again, twice as hard and with other potentials, 4 ended with a saddle or a resting form over 0.1 eV lower, and 2 with one that much higher, by up to 23% of the barrier. ", "host": {"name": "MoP", "structure": "WC type", "space_group": "P-6m2 (187)", "r²SCAN lattice constants, Å": [3.236, 3.236, 3.181], "r²SCAN bulk modulus, GPa": 233, "supercell": "128 sites, at least 12.73 Å from their images", "formation energy, eV per atom": {"r²SCAN": -0.71, "PBEsol": -0.76, "RPBE": -0.63, "optB86b-vdW": -0.69}, "r²SCAN mean Bader charges, e": {"Mo": 0.81, "P": -0.81}, "r²SCAN chemical potentials, in eV from the pure elements'": {"Mo-rich": {"Mo": 0.0, "P": -1.41}, "P-rich": {"Mo": -1.41, "P": 0.0}}}, "values": {"migration barrier, eV": {"r²SCAN": 1.9, "PBEsol": 1.86, "RPBE": 1.77, "optB86b-vdW": 1.79}, "solution energy, eV": {"r²SCAN": 4.59, "PBEsol": 4.63, "RPBE": 4.4, "optB86b-vdW": 4.55}, "highest saddle over the guest's own element, eV": {"r²SCAN": 6.49, "PBEsol": 6.49, "RPBE": 6.17, "optB86b-vdW": 6.35}, "directions": "That barrier is for travel along [0 0 1] or any equivalent.", "migration barrier in all three dimensions, eV": {"r²SCAN": 2.27, "PBEsol": 2.4, "RPBE": 2.18, "optB86b-vdW": 2.26}, "agreement": "r²SCAN, PBEsol, RPBE and optB86b-vdW put the migration barrier from 1.77 to 1.90 eV, a spread of 7% of r²SCAN's value."}, "rates": {"about": "Each is log₁₀ of a rate in s⁻¹, as ν exp(−E/kT) with that functional's energy. ν is 2.9 THz, the frequency in a sine-shaped well of the limiting hop's r²SCAN height, length and mass. That leaves out the entropy and the number of equivalent hops, which can add two or more decades, and an error of 0.1 eV is 0.75 decades at 400 °C.", "one interstitial's passages over the highest saddle": {"100 °C": {"r²SCAN": -13.2, "PBEsol": -12.7, "RPBE": -11.5, "optB86b-vdW": -11.7}, "400 °C": {"r²SCAN": -1.8, "PBEsol": -1.5, "RPBE": -0.8, "optB86b-vdW": -1.0}, "800 °C": {"r²SCAN": 3.5, "PBEsol": 3.7, "RPBE": 4.1, "optB86b-vdW": 4.0}}}, "the lowest form, in r²SCAN": {"form": "The guest lies off the sites, 1.87 Å from the nearest.", "guest's nearest atoms' distances, Å": {"P": [2.12, 2.12, 2.12], "Mo": [2.61, 2.61, 2.61, 2.61, 2.61, 2.61]}, "guest's Bader charge, e": -0.91, "guest's Bader volume, Å³": 13.9, "guest's moment, μB": 0.0, "relaxation volume, Å³": 20.5, "atoms around the guest (x y z from it, Å)": "P 1.83 1.06 0.00; P -0.01 -2.12 0.00; P -1.83 1.06 0.00; Mo 1.76 -1.01 1.64; Mo 1.76 -1.01 -1.65; Mo -1.76 -1.01 1.64; Mo 0.00 2.03 1.64; Mo -1.76 -1.01 -1.65; Mo 0.00 2.03 -1.65"}, "the highest saddle, in r²SCAN": {"on a hop in which": "the guest moves 3.18 Å", "guest's nearest atoms' distances, Å": {"Mo": [2.31, 2.31, 2.31], "P": [2.45, 2.45, 2.46, 2.46, 2.46, 2.46]}, "guest's Bader charge, e": -0.34, "guest's Bader volume, Å³": 12.3, "guest's moment, μB": 0.0, "relaxation volume, Å³": 21.6, "atoms around the guest (x y z from it, Å)": "Mo 2.00 -1.16 0.00; Mo 0.00 2.31 0.00; Mo -2.00 -1.16 0.00; P -1.63 0.94 -1.58; P -1.63 0.94 1.58; P 1.63 0.94 -1.58; P 1.63 0.94 1.58; P 0.00 -1.88 -1.58; P 0.00 -1.88 1.58"}, "path": {"about": "Energies here are r²SCAN's with the quicker settings, over form A, which is the lowest with the final ones. These hops can be repeated without end, and each round advances the guest by 3.18 Å along [0 0 1] on average.", "forms": {"A": {"energy, eV": 0.0, "form": "The guest lies off the sites, 1.87 Å from the nearest."}}, "hops": [{"from": "A", "to": "A", "in which": "the guest moves 3.18 Å", "top, eV": 1.85}]}, "run_times": ["r²SCAN relaxation of the perfect supercell, in our DFT code (128 atoms): 72 s on 16 vCPUs (AMD EPYC).", "r²SCAN single points at the full cutoff, on the fine mesh with a search for lower electronic states, and on the coarse mesh, in our DFT code (128 atoms): 1,116 s on 16 vCPUs (Intel Xeon).", "single points in PBEsol, RPBE, optB86b-vdW, in our DFT code (128 atoms): 131 s on 8 vCPUs (AMD EPYC).", "relaxations of a reference crystal or molecule in each functional, in our DFT code, 8 runs (1 to 8 atoms): 5 to 62 s each on 8 vCPUs (AMD EPYC).", "a search for forms and paths with the learned potential PET-OMat-S 1.0, which only proposes structures (129 atoms): 646 s on 8 vCPUs (Intel Xeon).", "a stretch of the search for the lowest path, which is many r²SCAN relaxations and elastic bands, in our DFT code (129 atoms): 590 s on one H100.", "r²SCAN single points at the full cutoff, on the fine mesh with a search for lower electronic states, and on the coarse mesh, in our DFT code, 3 runs (129 atoms): 37 to 40 s each on one H100.", "single points in PBEsol, RPBE, optB86b-vdW, in our DFT code (129 atoms): 21 s on one H100."]}